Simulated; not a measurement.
{"material": "P3₁21 Te(10-10) on C2/m Ga₄GeO₈(001)", "family": "junctions of semiconductors and insulators", "design": {"substrate": "Ga4GeO8", "film": "Te", "fit": 1}, "method": "One abrupt interface between two stoichiometric slabs in vacuum, at 0 K, with the film strained to the substrate. Indices are on the axes of each space group's standard setting. Each crystal was relaxed beforehand in r²SCAN+rVV10 in VASP. The learned potential PET-MAD ranked its faces and endings, and with D3 chose the arrangement, and but for magnetic metals and some other magnets set the film's thinning and inner displacements and each slab's far face, which DFT holds as they are. r²SCAN+rVV10 in our DFT code (PAW, 480 eV, dipole correction) relaxed up to 6 Å on each side of the interface, and the same atoms of each slab alone, for up to three pairs of endings. The values are those of the pair with the highest work of separation less the cost of its two cuts, which is the potential's less what the bare slabs gain in DFT. Band edges are those of the unstrained bulk crystals in HSE06, plus any spin–orbit shift from r²SCAN in VASP, lined up by the atoms' potentials in each slab's middle, and followed to the interface along any field there.", "check_against_measurements": {"summary": "The valence offsets were compared with published measurements on 103 pairs, whatever face was measured, and the conduction offsets on 40, many of them derived from measured gaps. They were 0.91 and 0.93 eV off (root mean square). Half of the valence offsets were within 0.38 eV, but 19 missed by over 1 eV, and the worst by 3.9 eV. Sorted afterwards, those with a face that is said to be made neutral by a partly filled plane, or with a warning of a field, did no better than predicting no change, and those with a gap of over 6 eV were about 1.2 eV off. The work and the dipole are unchecked. About a fifth of the library was added after this comparison: most of its magnets, ordered alloys and semimetals, every crystal of over 24 atoms, and those with Pr, Nd or a noble gas.", "properties": {"valence offset": {"bar": "missed, with a mean error in a change of 0.92 eV, against a bar of 0.35 and 1.76 for predicting no change", "least_change_taken_as_resolved": "0.95 eV"}, "conduction offset": {"bar": "missed, with a mean error in a change of 0.70 eV, against a bar of 0.35 and 1.42 for predicting no change", "least_change_taken_as_resolved": "0.95 eV"}}}, "known_limit": "Our DFT code often warns that a k-mesh, which is shifted off Γ, lacks the crystal's symmetry. For 107 bulk crystals with that warning, the HSE06 gaps were within 0.1 eV of VASP's. Its effect on the slabs is untested.", "warnings": ["Nothing tests how far the two crystals would react in time, or whether this interface could be grown. Other faces, endings or oxygen contents can give very different values."], "caution": "Some of these results are doubtful; see the notes after them.", "substrate": {"formula": "Ga4GeO8", "space_group": "C2/m", "lattice_lengths_A": [12.183, 3.007, 9.402], "face": "(001)", "cells_in_the_ending": 1, "outer_planes_before_relaxing": "O, Ga at 0.8 Å, GaO at 1.3 Å, O at 1.9 Å", "on_the_relaxed_bare_face": "each element's outermost atom lies at a depth of 0.0 Å for O, 0.9 Å for Ga and 3.5 Å for Ge", "hse06_gap_eV": 4.25, "r2scan_rvv10_gap_without_spin_orbit_coupling_eV": 3.02, "spin_orbit_coupling_included": true, "bare_ionisation_energy_eV": 9.16, "bare_electron_affinity_eV": 4.91}, "film": {"formula": "Te", "space_group": "P3_121", "lattice_lengths_A": [4.467, 4.467, 5.95], "face": "(10-10)", "cells_in_the_ending": 1, "outer_planes_before_relaxing": "Te, Te at 1.0 Å, Te at 2.1 Å", "note": "The lattice lengths are the unstrained crystal's, and the bare levels the strained film's.", "hse06_gap_eV": 0.41, "r2scan_rvv10_gap_without_spin_orbit_coupling_eV": 0.34, "spin_orbit_coupling_included": true, "bare_ionisation_energy_eV": 4.72, "bare_electron_affinity_eV": 4.31}, "fit": "2 cells of Te(10-10) on 3 of Ga₄GeO₈(001), with [1-21-3] along [1-30], in 55.0 Å² and 153 atoms; the film is strained by +2.4% and +1.0% in the plane and −2.1% along its normal", "values": {"valence_offset_eV": 3.98, "conduction_offset_eV": 0.14, "work_of_separation_J_per_m2": 0.37, "shortest_distance_across_A": 2.91, "interface_dipole_eV": -0.46, "alignment": "between types I and II, as the two conduction edges are nearly level"}, "standard_errors": {"valence_offset_eV": 0.2, "conduction_offset_eV": 0.2, "interface_dipole_eV": 0.2}, "definitions": {"valence_offset_eV": "The film's valence edge less the substrate's.", "conduction_offset_eV": "The film's conduction edge less the substrate's.", "work_of_separation_J_per_m2": "The energy to part the interface into two relaxed slabs, with the film still strained.", "shortest_distance_across_A": "The shortest distance between an atom of the substrate and one of the film.", "interface_dipole_eV": "How far joining raises the film's levels against the substrate's, from where a common vacuum level puts them.", "standard_errors": "Rough allowances for tied endings, a field in a slab, charge in r²SCAN's bands or a semimetal's gap on the k-mesh. They aren't statistical, and leave out the method's own error."}, "search": ["the learned potential PET-MAD, with D3's dispersion, relaxed 32 placings, and has a work of separation of 0.40 J/m² for this one", "Ga₄GeO₈ ends, before relaxing and in one cell of its face, in O, Ga at 0.8 Å, GaO at 1.3 Å, O at 1.9 Å", "Te ends, before relaxing and in one cell of its face, in Te, Te at 1.0 Å, Te at 2.1 Å", "Te is chiral, and the search may have laid it in either hand"], "other_endings": [], "bonding": "shortest distance across 2.91 Å (Te–O, the film's atom first); contacts within 1.17 times their covalent radii and 0.7 Å of both atoms' shortest: none", "structure": {"cell_A": [[4.511, 6.091, 0.0], [-4.511, 6.091, 0.0], [0.0, 0.0, 60.48]], "symbols": "O Ga O Ga O O Ge O O Ga O Ga O O Ga O Ga O O Ge O O Ga O Ga O O Ga O Ga O O Ge O O Ga O Ga O O Ga O Ga O O Ge O O Ga O Ga O O Ga O Ga O O Ge O O Ga O Ga O O Ga O Ga O O Ge O O Ga O Ga O O Ga O Ga O O Ge O O Ga O Ga O O Ga O Ga O O Ge O O Ga O Ga O O Ga O Ga O O Ge O O Ga O Ga O Te Te Te Te Te Te Te Te Te Te Te Te Te Te Te Te Te Te Te Te Te Te Te Te Te Te Te Te Te Te Te Te Te Te Te Te", "substrate_atoms": 117, "positions_from_the_learned_potential_A": [[0.0, 7.39, 7.38], [0.0, 8.87, 8.41], [0.0, 10.8, 8.09], [-3.01, 5.84, 8.29], [1.5, 8.74, 9.47], [-0.0, 6.48, 10.14], [1.5, 7.49, 10.89], [-0.0, 8.53, 11.5], [1.5, 6.68, 12.55], [0.0, 9.44, 13.06], [-3.01, 4.36, 13.23], [-0.0, 6.26, 13.67], [-0.0, 8.18, 14.44], [-0.0, 12.14, 15.02], [1.5, 7.96, 15.8], [1.5, 9.86, 16.23], [-0.0, 10.87, 16.41], [-0.0, 7.54, 16.92], [-0.0, 11.74, 18.04], [-0.0, 6.77, 18.58], [1.5, 7.89, 19.12], [-3.01, 6.0, 20.24], [1.5, 8.76, 20.74], [-0.0, 9.78, 20.92], [-0.0, 11.67, 21.35], [1.5, 7.5, 22.13], [-3.01, 5.36, 22.71], [-0.0, 7.28, 23.49], [-0.0, 9.18, 23.92], [-3.01, 4.1, 24.1], [1.5, 6.95, 24.68], [-3.01, 5.02, 25.66], [-1.5, 6.06, 26.27], [0.0, 7.05, 27.06], [0.0, 10.89, 27.71], [0.0, 7.69, 28.88], [1.5, 8.83, 29.11], [-3.0, 4.66, 28.76], [0.02, 6.14, 29.81], [-3.0, 7.39, 7.38], [1.5, 2.78, 8.41], [1.5, 4.7, 8.09], [3.01, 5.84, 8.29], [-1.5, 8.74, 9.47], [-3.01, 6.48, 10.14], [-1.5, 7.49, 10.89], [1.5, 2.44, 11.5], [-1.5, 6.68, 12.55], [1.5, 3.35, 13.06], [3.01, 4.36, 13.23], [-3.01, 6.26, 13.67], [1.5, 2.09, 14.44], [1.5, 6.04, 15.02], [-1.5, 7.96, 15.8], [-1.5, 9.86, 16.23], [1.5, 4.78, 16.41], [-3.01, 7.54, 16.92], [1.5, 5.65, 18.04], [-3.01, 6.77, 18.58], [-1.5, 7.89, 19.12], [3.01, 6.0, 20.24], [-1.5, 8.76, 20.74], [1.5, 3.68, 20.92], [1.5, 5.58, 21.35], [-1.5, 7.5, 22.13], [3.01, 5.36, 22.71], [-3.01, 7.28, 23.49], [1.5, 3.09, 23.92], [3.01, 4.1, 24.1], [-1.5, 6.95, 24.68], [3.01, 5.02, 25.66], [-0.0, 12.16, 26.27], [-3.01, 7.05, 27.06], [1.5, 4.79, 27.7], [-3.01, 7.7, 28.86], [-1.5, 8.82, 29.09], [3.01, 4.65, 28.76], [-3.0, 6.15, 29.81], [3.01, 7.39, 7.38], [-1.5, 2.78, 8.41], [-1.5, 4.7, 8.09], [0.0, 5.84, 8.29], [0.0, 2.65, 9.47], [3.01, 6.48, 10.14], [-0.0, 1.4, 10.89], [-1.5, 2.44, 11.5], [0.0, 0.59, 12.55], [-1.5, 3.35, 13.06], [-0.0, 4.36, 13.23], [3.01, 6.26, 13.67], [-1.5, 2.09, 14.44], [-1.5, 6.04, 15.02], [-0.0, 1.87, 15.8], [-0.0, 3.77, 16.23], [-1.5, 4.78, 16.41], [3.01, 7.54, 16.92], [-1.5, 5.65, 18.04], [3.01, 6.77, 18.58], [-0.0, 1.8, 19.12], [0.0, 6.0, 20.24], [0.0, 2.67, 20.74], [-1.5, 3.68, 20.92], [-1.5, 5.58, 21.35], [-0.0, 1.41, 22.13], [-0.0, 5.36, 22.71], [3.01, 7.28, 23.49], [-1.5, 3.09, 23.92], [-0.0, 4.1, 24.1], [0.0, 0.86, 24.68], [-0.0, 5.02, 25.66], [1.5, 6.06, 26.27], [3.0, 7.05, 27.06], [-1.5, 4.79, 27.71], [3.01, 7.71, 28.86], [0.0, 2.74, 29.11], [0.0, 4.65, 28.76], [3.01, 6.16, 29.79], [-0.04, 2.63, 53.1], [-2.88, 6.68, 52.21], [-0.11, 10.76, 51.14], [-2.36, 8.72, 49.3], [3.9, 6.69, 48.31], [-2.36, 4.66, 47.31], [-0.08, 2.64, 45.53], [-2.87, 6.69, 44.53], [-0.1, 10.75, 43.52], [-2.34, 8.73, 41.75], [3.9, 6.69, 40.74], [-2.36, 4.66, 39.73], [-0.08, 2.64, 37.96], [-2.87, 6.69, 36.95], [-0.09, 10.77, 35.95], [-2.31, 8.77, 34.12], [4.03, 6.73, 33.08], [-2.18, 4.68, 32.17], [-0.04, 8.72, 53.1], [1.63, 6.68, 52.21], [-0.11, 4.67, 51.14], [2.15, 8.72, 49.3], [-0.61, 6.69, 48.31], [2.15, 4.66, 47.31], [-0.08, 8.73, 45.53], [1.64, 6.69, 44.53], [-0.1, 4.66, 43.52], [2.17, 8.73, 41.75], [-0.61, 6.69, 40.74], [2.15, 4.66, 39.73], [-0.08, 8.73, 37.96], [1.64, 6.69, 36.95], [-0.1, 4.69, 35.95], [2.28, 8.75, 34.11], [-0.54, 6.77, 33.08], [2.31, 4.7, 32.17]], "relaxed_positions_A": [[0.0, 7.39, 7.38], [0.0, 8.87, 8.41], [0.0, 10.8, 8.09], [-3.01, 5.84, 8.29], [1.5, 8.74, 9.47], [-0.0, 6.48, 10.14], [1.5, 7.49, 10.89], [-0.0, 8.53, 11.5], [1.5, 6.68, 12.55], [0.0, 9.44, 13.06], [-3.01, 4.36, 13.23], [0.0, 6.26, 13.67], [0.0, 8.18, 14.44], [0.0, 12.14, 15.02], [1.5, 7.96, 15.8], [1.5, 9.86, 16.23], [0.0, 10.87, 16.41], [0.0, 7.54, 16.92], [0.0, 11.74, 18.04], [0.0, 6.77, 18.58], [1.5, 7.89, 19.12], [-3.01, 6.0, 20.24], [1.5, 8.76, 20.74], [0.0, 9.78, 20.92], [0.0, 11.67, 21.35], [1.5, 7.5, 22.13], [-3.01, 5.36, 22.71], [0.0, 7.28, 23.49], [0.0, 9.18, 23.92], [-3.01, 4.1, 24.1], [1.5, 6.95, 24.65], [-3.01, 5.04, 25.65], [-1.5, 6.08, 26.27], [0.0, 7.07, 27.02], [-0.0, 10.94, 27.72], [0.0, 7.72, 28.85], [1.49, 8.86, 29.04], [-3.0, 4.69, 28.78], [0.01, 6.18, 29.78], [-3.0, 7.39, 7.38], [1.5, 2.78, 8.41], [1.5, 4.7, 8.09], [3.01, 5.84, 8.29], [-1.5, 8.74, 9.47], [-3.01, 6.48, 10.14], [-1.5, 7.49, 10.89], [1.5, 2.44, 11.5], [-1.5, 6.68, 12.55], [1.5, 3.35, 13.06], [3.01, 4.36, 13.23], [-3.01, 6.26, 13.67], [1.5, 2.09, 14.44], [1.5, 6.04, 15.02], [-1.5, 7.96, 15.8], [-1.5, 9.86, 16.23], [1.5, 4.78, 16.41], [-3.01, 7.54, 16.92], [1.5, 5.65, 18.04], [-3.01, 6.77, 18.58], [-1.5, 7.89, 19.12], [3.01, 6.0, 20.24], [-1.5, 8.76, 20.74], [1.5, 3.68, 20.92], [1.5, 5.58, 21.35], [-1.5, 7.5, 22.13], [3.01, 5.36, 22.71], [-3.01, 7.28, 23.49], [1.5, 3.09, 23.92], [3.01, 4.1, 24.1], [-1.5, 6.95, 24.65], [3.01, 5.04, 25.65], [-0.0, 12.17, 26.27], [-3.01, 7.08, 27.02], [1.51, 4.83, 27.7], [-3.01, 7.75, 28.83], [-1.49, 8.85, 29.03], [3.0, 4.68, 28.79], [-3.01, 6.21, 29.77], [3.01, 7.39, 7.38], [-1.5, 2.78, 8.41], [-1.5, 4.7, 8.09], [0.0, 5.84, 8.29], [0.0, 2.65, 9.47], [3.01, 6.48, 10.14], [-0.0, 1.4, 10.89], [-1.5, 2.44, 11.5], [0.0, 0.59, 12.55], [-1.5, 3.35, 13.06], [0.0, 4.36, 13.23], [3.01, 6.26, 13.67], [-1.5, 2.09, 14.44], [-1.5, 6.04, 15.02], [0.0, 1.87, 15.8], [0.0, 3.77, 16.23], [-1.5, 4.78, 16.41], [3.01, 7.54, 16.92], [-1.5, 5.65, 18.04], [3.01, 6.77, 18.58], [0.0, 1.8, 19.12], [0.0, 6.0, 20.24], [0.0, 2.67, 20.74], [-1.5, 3.68, 20.92], [-1.5, 5.58, 21.35], [0.0, 1.41, 22.13], [0.0, 5.36, 22.71], [3.01, 7.28, 23.49], [-1.5, 3.09, 23.92], [0.0, 4.1, 24.1], [0.0, 0.86, 24.65], [0.0, 5.03, 25.65], [1.51, 6.08, 26.27], [3.01, 7.08, 27.02], [-1.51, 4.83, 27.7], [3.01, 7.76, 28.83], [0.0, 2.78, 29.05], [0.0, 4.68, 28.76], [3.0, 6.22, 29.76], [0.0, 2.56, 52.91], [-2.84, 6.61, 52.02], [-0.07, 10.69, 50.95], [-2.32, 8.65, 49.11], [3.94, 6.62, 48.13], [-2.32, 4.59, 47.12], [-0.04, 2.57, 45.35], [-2.83, 6.62, 44.34], [-0.06, 10.69, 43.34], [-2.3, 8.66, 41.56], [3.94, 6.62, 40.55], [-2.32, 4.59, 39.55], [-0.04, 2.57, 37.77], [-2.83, 6.62, 36.76], [-0.11, 10.69, 35.8], [-2.34, 8.67, 33.97], [4.1, 6.67, 33.03], [-2.24, 4.64, 32.1], [0.0, 8.65, 52.91], [1.67, 6.61, 52.02], [-0.07, 4.6, 50.95], [2.19, 8.65, 49.11], [-0.57, 6.62, 48.13], [2.2, 4.59, 47.12], [-0.04, 8.66, 45.35], [1.68, 6.62, 44.34], [-0.06, 4.59, 43.34], [2.21, 8.66, 41.56], [-0.57, 6.62, 40.55], [2.2, 4.59, 39.55], [-0.04, 8.66, 37.77], [1.68, 6.62, 36.76], [-0.12, 4.61, 35.8], [2.24, 8.66, 33.97], [-0.46, 6.69, 33.03], [2.25, 4.65, 32.1]], "largest_force_eV_per_A": 0.078}, "notes_on_the_results": {"warnings": ["In r²SCAN's narrower gaps the two crystals' bands overlap, so charge that passes between them may make the offsets too small."]}, "run_times": ["structure search with the learned potential PET-MAD and D3 (153 atoms): 437 s on 16 vCPUs (AMD EPYC).", "r²SCAN+rVV10 potentials and edges of a bulk crystal in our DFT code, 2 runs (3 to 13 atoms): 4 to 10 s each on 16 vCPUs (AMD EPYC, Intel Xeon).", "HSE06 band edges of a bulk crystal in our DFT code, 2 runs (3 to 13 atoms): 7 to 13 s each on 16 vCPUs (AMD EPYC, Intel Xeon).", "r²SCAN+rVV10 relaxation of a slab in our DFT code, 3 runs (36 to 153 atoms): 51 to 381 s each on 16 vCPUs (AMD EPYC, Intel Xeon).", "r²SCAN+rVV10 single point of a slab in our DFT code, 3 runs (36 to 153 atoms): 64 to 453 s each on 16 vCPUs (AMD EPYC, Intel Xeon)."]}